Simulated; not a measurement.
{"series": "Si at the grain boundaries of Rh (fcc)", "what_changes": "the boundary", "about": "These values are gathered from the members' own records, and the series may have further members that aren't given here. A pair of members is compared in the methods that have both. The methods disagree on it if two put it in opposite orders, each by more than any stated margin, and it's otherwise too close to tell if one is within that margin. Signs are counted likewise. A percentage is null where the mean size is within the margin. Agreement between methods doesn't show that they're right.", "quantities": [{"quantity": "segregation energy, in eV: the guest's lowest form at the boundary less its lowest in the bulk, so negative where it's bound", "methods_and_checks": ["r²SCAN relaxations, from a learned potential's search, with the other methods as single points on those structures, scaled to their own lattices. They're at 0 K, with one guest in a small periodic cell. In our tests on 14 cases in metals, twice the area moved the lowest segregation energy by 0.04 eV on average (6% of the mean size, and at most 0.20 eV), and the change in the work of separation by 0.05 eV on average (5% of the mean size, and at most 0.39 eV). Harder searches on other potentials found a form over 0.05 eV lower, in the bulk or at the boundary, in none of 40 random cases, and on the faces in 1 of 40. This sort missed its lab check, of segregation energies in metals. Differences between guests' enthalpies in one metal were off by 0.43 eV, or 139% of their measured size. The median of three of our higher-energy boundaries stood for a polycrystal. Ours is the lowest site's energy at 0 K, while a measurement is made hot, and averages over many sites."], "members": [{"member": "Σ3 (111)[1-10] symmetric tilt boundary", "r²SCAN": -0.07, "PBEsol": -0.07, "RPBE": -0.06}, {"member": "Σ11 (113)[1-10] symmetric tilt boundary", "r²SCAN": -0.3, "PBEsol": -0.31, "RPBE": -0.29}, {"member": "Σ3 (112)[1-10] symmetric tilt boundary", "r²SCAN": -0.41, "PBEsol": -0.43, "RPBE": -0.4}, {"member": "Σ9 (221)[1-10] symmetric tilt boundary", "r²SCAN": -0.55, "PBEsol": -0.56, "RPBE": -0.54}, {"member": "Σ5 (001) twist boundary", "r²SCAN": -0.56, "PBEsol": -0.57, "RPBE": -0.54}, {"member": "Σ9 (114)[1-10] symmetric tilt boundary", "r²SCAN": -0.41, "PBEsol": -0.42, "RPBE": -0.4}, {"member": "Σ7 (321)[-111] symmetric tilt boundary", "r²SCAN": -0.86, "PBEsol": -0.9, "RPBE": -0.85}, {"member": "Σ5 (210)[001] symmetric tilt boundary", "r²SCAN": -0.92, "PBEsol": -0.95, "RPBE": -0.88}, {"member": "Σ5 (310)[001] symmetric tilt boundary", "r²SCAN": -0.68, "PBEsol": -0.7, "RPBE": -0.66}], "agreement": {"margin": 0.05, "all methods": {"on_each_member's_sign": {"agree": 9, "disagree": 0}, "on_each_pair's_order": {"agree": 33, "disagree": 0, "too_close_to_tell": 3}}, "PBEsol against r²SCAN": {"on_each_member's_sign": {"agree": 9, "disagree": 0}, "on_each_pair's_order": {"agree": 33, "disagree": 0, "too_close_to_tell": 3}, "mean_difference": -0.0167, "mean_absolute_difference_as_percent_of_the_mean_size": 3.2, "mean_absolute_difference_in_changes_between_members_as_percent_of_their_mean_size": 4.3}, "RPBE against r²SCAN": {"on_each_member's_sign": {"agree": 9, "disagree": 0}, "on_each_pair's_order": {"agree": 33, "disagree": 0, "too_close_to_tell": 3}, "mean_difference": 0.0156, "mean_absolute_difference_as_percent_of_the_mean_size": 2.9, "mean_absolute_difference_in_changes_between_members_as_percent_of_their_mean_size": 2.9}}}, {"quantity": "change in the ideal work of separation, in eV for each guest, when the boundary is parted into two free faces, with the guest in its lowest form on or just under either face", "methods_and_checks": ["r²SCAN relaxations, from a learned potential's search, with the other methods as single points on those structures, scaled to their own lattices. They're at 0 K, with one guest in a small periodic cell. In our tests on 14 cases in metals, twice the area moved the lowest segregation energy by 0.04 eV on average (6% of the mean size, and at most 0.20 eV), and the change in the work of separation by 0.05 eV on average (5% of the mean size, and at most 0.39 eV). Harder searches on other potentials found a form over 0.05 eV lower, in the bulk or at the boundary, in none of 40 random cases, and on the faces in 1 of 40. This sort passed its lab check, of the sign of a guest's effect on cohesion in metals. Most of those measurements are loose, and the size of the change is unchecked."], "members": [{"member": "Σ3 (111)[1-10] symmetric tilt boundary", "note": "In r²SCAN, on the faces, the cell without the guest is magnetic, which may be an artefact.", "r²SCAN": -0.48, "PBEsol": -0.51, "RPBE": -0.43}, {"member": "Σ11 (113)[1-10] symmetric tilt boundary", "r²SCAN": -0.55, "PBEsol": -0.54, "RPBE": -0.44}, {"member": "Σ3 (112)[1-10] symmetric tilt boundary", "r²SCAN": -0.44, "PBEsol": -0.47, "RPBE": -0.33}, {"member": "Σ9 (221)[1-10] symmetric tilt boundary", "note": "In r²SCAN, on the faces, the cell without the guest is magnetic, which may be an artefact.", "r²SCAN": -0.42, "PBEsol": -0.44, "RPBE": -0.3}, {"member": "Σ5 (001) twist boundary", "r²SCAN": -0.19, "PBEsol": -0.08, "RPBE": -0.06}, {"member": "Σ9 (114)[1-10] symmetric tilt boundary", "note": "In r²SCAN, on the faces, the cell without the guest is magnetic, which may be an artefact. So its faces are metastable, and the value of a guest that disturbs them is unsure by up to about 0.5 eV.", "r²SCAN": -0.54, "PBEsol": -0.51, "RPBE": -0.41}, {"member": "Σ7 (321)[-111] symmetric tilt boundary", "note": "In r²SCAN, on the faces, the cell without the guest is magnetic, which may be an artefact.", "r²SCAN": -0.25, "PBEsol": -0.32, "RPBE": -0.18}, {"member": "Σ5 (210)[001] symmetric tilt boundary", "note": "In r²SCAN, on the faces, the cell without the guest is magnetic, which may be an artefact.", "r²SCAN": -0.23, "PBEsol": -0.25, "RPBE": -0.14}, {"member": "Σ5 (310)[001] symmetric tilt boundary", "r²SCAN": -0.45, "PBEsol": -0.45, "RPBE": -0.32}], "agreement": {"margin": 0.05, "all methods": {"on_each_member's_sign": {"agree": 9, "disagree": 0}, "on_each_pair's_order": {"agree": 25, "disagree": 0, "too_close_to_tell": 11}}, "PBEsol against r²SCAN": {"on_each_member's_sign": {"agree": 9, "disagree": 0}, "on_each_pair's_order": {"agree": 25, "disagree": 0, "too_close_to_tell": 11}, "mean_difference": -0.00222, "mean_absolute_difference_as_percent_of_the_mean_size": 9.0, "mean_absolute_difference_in_changes_between_members_as_percent_of_their_mean_size": 35.0}, "RPBE against r²SCAN": {"on_each_member's_sign": {"agree": 9, "disagree": 0}, "on_each_pair's_order": {"agree": 26, "disagree": 0, "too_close_to_tell": 10}, "mean_difference": 0.104, "mean_absolute_difference_as_percent_of_the_mean_size": 26.5, "mean_absolute_difference_in_changes_between_members_as_percent_of_their_mean_size": 20.6}}}]}